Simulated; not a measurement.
{"series": "Adsorption of the compounds MH4 on α-cristobalite SiO₂(101) with 4.9 F per nm²", "what_changes": "the central atom M", "about": "These values are gathered from the members' own records, and the series may have further members that aren't given here. A pair of members is compared in the methods that have both. The methods disagree on it if two put it in opposite orders, each by more than any stated margin, and it's otherwise too close to tell if one is within that margin. Signs are counted likewise. A percentage is null where the mean size is within the margin. Agreement between methods doesn't show that they're right.", "quantities": [{"quantity": "adsorption energy, in eV", "methods_and_checks": ["Plane-wave PAW DFT, with one adsorbate in a periodic slab's cell. A learned potential proposed the poses, r²SCAN+rVV10 relaxed the best, and the other functionals took its lowest structure, which they relaxed again on metals and left as it was elsewhere, so another form may be lower in them. Each value is for the lowest structure found in which the adsorbate stays whole, counted from the clean slab and the free adsorbate, and is negative for binding. A member that reacted in every start, or in effect in its lowest structure, is missing. Reactions weren't searched for and no barrier was calculated, so a member with no remark on a lower product may be only metastable too. Members can also differ in their cell, as each one's coverage shows, and unlike surfaces in their slab's thickness and in how fully they're ended."], "members": [{"member": "CH4", "note": "0.6 per nm²; no bond to the surface; its class is unchecked against measurements", "r²SCAN+rVV10": -0.16, "rev-vdW-DF2": -0.13, "RPBE-D3": -0.16, "HSE06-D3": -0.16, "ωB97M-V": -0.16}, {"member": "SiH4", "note": "0.6 per nm²; no bond to the surface; its class is unchecked against measurements", "r²SCAN+rVV10": -0.2, "rev-vdW-DF2": -0.18, "RPBE-D3": -0.19, "HSE06-D3": -0.24, "ωB97M-V": -0.22}, {"member": "GeH4", "note": "0.6 per nm²; no bond to the surface; its class is unchecked against measurements", "r²SCAN+rVV10": -0.21, "rev-vdW-DF2": -0.17, "RPBE-D3": -0.2, "HSE06-D3": -0.25, "ωB97M-V": -0.22}], "agreement": {"margin": 0.05, "all methods": {"on_each_member's_sign": {"agree": 3, "disagree": 0}, "on_each_pair's_order": {"agree": 0, "disagree": 0, "too_close_to_tell": 3}}, "rev-vdW-DF2 against r²SCAN+rVV10": {"on_each_member's_sign": {"agree": 3, "disagree": 0}, "on_each_pair's_order": {"agree": 0, "disagree": 0, "too_close_to_tell": 3}, "mean_difference": 0.03, "mean_absolute_difference_as_percent_of_the_mean_size": 15.8, "mean_absolute_difference_in_changes_between_members_as_percent_of_their_mean_size": null}, "RPBE-D3 against r²SCAN+rVV10": {"on_each_member's_sign": {"agree": 3, "disagree": 0}, "on_each_pair's_order": {"agree": 0, "disagree": 0, "too_close_to_tell": 3}, "mean_difference": 0.00667, "mean_absolute_difference_as_percent_of_the_mean_size": 3.5, "mean_absolute_difference_in_changes_between_members_as_percent_of_their_mean_size": null}, "HSE06-D3 against r²SCAN+rVV10": {"on_each_member's_sign": {"agree": 3, "disagree": 0}, "on_each_pair's_order": {"agree": 0, "disagree": 0, "too_close_to_tell": 3}, "mean_difference": -0.0267, "mean_absolute_difference_as_percent_of_the_mean_size": 14.0, "mean_absolute_difference_in_changes_between_members_as_percent_of_their_mean_size": null}, "ωB97M-V against r²SCAN+rVV10": {"on_each_member's_sign": {"agree": 3, "disagree": 0}, "on_each_pair's_order": {"agree": 0, "disagree": 0, "too_close_to_tell": 3}, "mean_difference": -0.01, "mean_absolute_difference_as_percent_of_the_mean_size": 5.3, "mean_absolute_difference_in_changes_between_members_as_percent_of_their_mean_size": null}}}]}